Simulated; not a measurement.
{"series": "Adsorption of AlMe2Cl on amorphous Al₂O₃", "what_changes": "how the surface is ended", "about": "These values are gathered from the members' own records, and the series may have further members that aren't given here. A pair of members is compared in the methods that have both. The methods disagree on it if two put it in opposite orders, each by more than any stated margin, and it's otherwise too close to tell if one is within that margin. Signs are counted likewise. A percentage is null where the mean size is within the margin. Agreement between methods doesn't show that they're right.", "quantities": [{"quantity": "adsorption energy, in eV", "methods_and_checks": ["Plane-wave PAW DFT, with one adsorbate in a periodic slab's cell. A learned potential proposed the poses, r²SCAN+rVV10 relaxed the best, and the other functionals took its lowest structure, which they relaxed again on metals and left as it was elsewhere, so another form may be lower in them. Each value is for the lowest structure found in which the adsorbate stays whole, counted from the clean slab and the free adsorbate, and is negative for binding. A member that reacted in every start, or in effect in its lowest structure, is missing. Reactions weren't searched for and no barrier was calculated, so a member with no remark on a lower product may be only metastable too. Members can also differ in their cell, as each one's coverage shows, and unlike surfaces in their slab's thickness and in how fully they're ended."], "members": [{"member": "bare amorphous Al₂O₃", "note": "0.9 per nm²; Al bonded to the surface's O at 1.81 Å; counted from the monomer, though its vapour can be largely dimers; the search also met a lower product of a reaction, at -3.29 eV in r²SCAN+rVV10; its class is unchecked against measurements. ", "r²SCAN+rVV10": -2.85, "rev-vdW-DF2": -2.57, "RPBE-D3": -2.46, "HSE06-D3": -2.95, "ωB97M-V": -2.81}, {"member": "amorphous Al₂O₃ with 7.2 F per nm²", "note": "0.9 per nm²; Al bonded to the surface's F at 1.84 Å, with 1 Al–F bond of the slab opened; counted from a metastable form of the clean slab; counted from the monomer, though its vapour can be largely dimers; its class is unchecked against measurements", "r²SCAN+rVV10": -1.97, "rev-vdW-DF2": -1.78, "RPBE-D3": -1.72, "HSE06-D3": -2.0, "ωB97M-V": -1.96}, {"member": "amorphous Al₂O₃ with 7.2 OH per nm²", "note": "0.9 per nm²; Al bonded to the surface's O at 1.84 Å, hydrogen-bonded, with 1 O–H bond of the slab opened; counted from a metastable form of the clean slab; counted from the monomer, though its vapour can be largely dimers; its class is unchecked against measurements", "r²SCAN+rVV10": -2.25, "rev-vdW-DF2": -1.94, "RPBE-D3": -1.88, "HSE06-D3": -2.32, "ωB97M-V": -2.28}], "agreement": {"margin": 0.05, "all methods": {"on_each_member's_sign": {"agree": 3, "disagree": 0}, "on_each_pair's_order": {"agree": 3, "disagree": 0}}, "rev-vdW-DF2 against r²SCAN+rVV10": {"on_each_member's_sign": {"agree": 3, "disagree": 0}, "on_each_pair's_order": {"agree": 3, "disagree": 0}, "mean_difference": 0.26, "mean_absolute_difference_as_percent_of_the_mean_size": 11.0, "mean_absolute_difference_in_changes_between_members_as_percent_of_their_mean_size": 13.6}, "RPBE-D3 against r²SCAN+rVV10": {"on_each_member's_sign": {"agree": 3, "disagree": 0}, "on_each_pair's_order": {"agree": 3, "disagree": 0}, "mean_difference": 0.337, "mean_absolute_difference_as_percent_of_the_mean_size": 14.3, "mean_absolute_difference_in_changes_between_members_as_percent_of_their_mean_size": 15.9}, "HSE06-D3 against r²SCAN+rVV10": {"on_each_member's_sign": {"agree": 3, "disagree": 0}, "on_each_pair's_order": {"agree": 3, "disagree": 0}, "mean_difference": -0.0667, "mean_absolute_difference_as_percent_of_the_mean_size": 2.8, "mean_absolute_difference_in_changes_between_members_as_percent_of_their_mean_size": 8.0}, "ωB97M-V against r²SCAN+rVV10": {"on_each_member's_sign": {"agree": 3, "disagree": 0}, "on_each_pair's_order": {"agree": 3, "disagree": 0}, "mean_difference": 0.00667, "mean_absolute_difference_as_percent_of_the_mean_size": 1.1, "mean_absolute_difference_in_changes_between_members_as_percent_of_their_mean_size": 8.0}}}]}